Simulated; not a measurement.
{"formula": "RaAc2MnS5", "space_group": "I4/mcm", "property": "Bader charges", "method": {"name": "r²SCAN+rVV10, with Bader's analysis of the density", "program": "our DFT code", "known_error": "In our tests on over 100 crystals, our DFT code's and VASP's mean charges of an element differed by 0.01 e in the median, and by about 0.3 e at most, in perchlorates, where our DFT code's match a calculation with all the electrons."}, "notes": ["A Bader charge is not an oxidation state: in a salt it's usually smaller, and in an alloy it also counts how the atoms share the space.", "Our own script averages the atoms' charges, and gives any maximum of the density on a bond between two like atoms of a non-metal or metalloid to those atoms.", "The values leave out spin–orbit coupling.", "The remaining notes are on the crystal's structure and ground state.", "Nearly all the compounds of Ra from which the hull is built are copies of like elements' compounds, so a missing competing phase is likelier than usual.", "Without a U, the gap in r²SCAN+rVV10 of a compound with moments on an open d shell can be several times too narrow.", "r²SCAN+rVV10 can choose the wrong magnetic order, or give one to a crystal that really has none."], "values": {"mean_charges_e": {"Ra": 1.56, "Mn": 1.16, "Ac": 2.05, "S": -1.36}, "mean_basin_volumes_Å3": {"Ra": 30.6, "Mn": 13.1, "Ac": 23.4, "S": 29.3}}, "structure": {"cell": {"a": 8.242, "c": 13.944}, "sites": [["Ra", "4a", 0, 0, 0.25], ["Mn", "4b", 0, 0.5, 0.25], ["Ac", "8h", 0.1625, 0.6625, 0], ["S", "4c", 0, 0, 0], ["S", "16l", 0.1494, 0.6494, 0.3627]], "relaxed_in": "r²SCAN+rVV10", "starting_structure": "a guess, made by putting other elements into another crystal's structure, with its cell estimated from like compounds, by learned potentials and a fit to DFT's volumes"}, "ground_state": {"method": "r²SCAN+rVV10", "program": "our DFT code", "energy_above_hull_meV_per_atom": 0, "magnetic_order": "antiferromagnetic"}, "run_times": {"this_property": ["Our DFT code, r²SCAN+rVV10 single point with Bader charges (18 atoms, 5×5×5 k-mesh, spin-polarised): 1.8 min on 16 vCPUs (Intel Xeon)."]}}